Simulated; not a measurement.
{"series": "Diffusion of As in place of Si, with one Si vacancy, along interfaces of MoSi2 (C11b)", "what_changes": "the liner or cap", "about": "These values are gathered from the members' own records, and the series may have further members that aren't given here. A pair of members is compared in the methods that have both. The methods disagree on it if two put it in opposite orders, each by more than any stated margin, and it's otherwise too close to tell if one is within that margin. Signs are counted likewise. A percentage is null where the mean size is within the margin. Agreement between methods doesn't show that they're right.", "quantities": [{"quantity": "migration barrier in the easiest direction, in eV", "methods_and_checks": ["r²SCAN forms and saddles in the DFT code, from a learned potential's search, with the other methods as single points on those structures, scaled to their own lattices. They're at 0 K, with one defect in a small periodic cell. Each migration barrier counts from the lowest state in its own cell, so an interface that binds the mover can have a higher one than the crystal and still carry more. A migration barrier leaves out the cost of forming the defect. Antisites weren't sought beside a guest, while one of the host's own defects stands for any small group that was found with that atom less or more. Guests weren't tried inside the liner or cap. This sort missed its lab check, of activation energies along wires' interfaces. Differences between liners or caps were off by 0.39 eV, or 128% of their measured size. Real liners and caps are often amorphous, and ours are crystals."], "members": [{"member": "coincidence interface of tetragonal MoSi2(110) with N-terminated TiN(111)", "r²SCAN": 1.76, "PBEsol": 1.71, "RPBE": 1.68}, {"member": "coincidence interface of tetragonal MoSi2(110) with O-terminated α-quartz SiO2(0001)", "note": "The clean interface already has Mo on a site of the crystal's Si (1.3 Å from the plane). Sites here are named by their atoms in the clean cell. So a guest or vacancy in such an atom's place is really on the other sublattice, and its binding includes that antisite's removal, while the other element in its place restores the crystal's order.", "r²SCAN": 2.9, "PBEsol": 2.75, "RPBE": 2.77}, {"member": "coincidence interface of tetragonal MoSi2(110) with Si-terminated 3C-SiC(111)", "r²SCAN": 1.8, "PBEsol": 1.51, "RPBE": 1.54}, {"member": "coincidence interface of tetragonal MoSi2(110) with Ta-terminated WC-type TaN(0001)", "r²SCAN": 1.9, "PBEsol": 1.83, "RPBE": 1.73}, {"member": "coincidence interface of tetragonal MoSi2(110) with Ti-terminated TiN(111)", "r²SCAN": 2.14, "PBEsol": 1.98, "RPBE": 1.92}, {"member": "coincidence interface of tetragonal MoSi2(110) with β-Si3N4(0001)", "r²SCAN": 2.07, "PBEsol": 1.87, "RPBE": 1.95}], "agreement": {"margin": 0.05, "all methods": {"on_each_member's_sign": {"agree": 6, "disagree": 0}, "on_each_pair's_order": {"agree": 11, "disagree": 0, "too_close_to_tell": 4}}, "PBEsol against r²SCAN": {"on_each_member's_sign": {"agree": 6, "disagree": 0}, "on_each_pair's_order": {"agree": 13, "disagree": 0, "too_close_to_tell": 2}, "mean_difference": -0.153, "mean_absolute_difference_as_percent_of_the_mean_size": 7.3, "mean_absolute_difference_in_changes_between_members_as_percent_of_their_mean_size": 23.2}, "RPBE against r²SCAN": {"on_each_member's_sign": {"agree": 6, "disagree": 0}, "on_each_pair's_order": {"agree": 12, "disagree": 0, "too_close_to_tell": 3}, "mean_difference": -0.163, "mean_absolute_difference_as_percent_of_the_mean_size": 7.8, "mean_absolute_difference_in_changes_between_members_as_percent_of_their_mean_size": 18.0}}}, {"quantity": "segregation energy of the lowest state, in eV (negative where it's bound)", "methods_and_checks": ["r²SCAN forms and saddles in the DFT code, from a learned potential's search, with the other methods as single points on those structures, scaled to their own lattices. They're at 0 K, with one defect in a small periodic cell. Each migration barrier counts from the lowest state in its own cell, so an interface that binds the mover can have a higher one than the crystal and still carry more. A migration barrier leaves out the cost of forming the defect. Antisites weren't sought beside a guest, while one of the host's own defects stands for any small group that was found with that atom less or more. Guests weren't tried inside the liner or cap. This sort missed its lab check, of activation energies along wires' interfaces. Differences between liners or caps were off by 0.39 eV, or 128% of their measured size. Real liners and caps are often amorphous, and ours are crystals. The perfect crystal's energy, from which a segregation energy counts, is corrected to a cell of 432 sites, by a method's own change there, or else by that of r²SCAN (or RPBE, for RPBE+D4). In MoSi2 and WSi2 a defect's energy can converge slowly with the cell's size. So a weak binding's sign may differ at a lower coverage. "], "members": [{"member": "coincidence interface of tetragonal MoSi2(110) with N-terminated TiN(111)", "r²SCAN": -1.21, "PBEsol": -0.95, "RPBE": -1.24}, {"member": "coincidence interface of tetragonal MoSi2(110) with O-terminated α-quartz SiO2(0001)", "note": "The clean interface already has Mo on a site of the crystal's Si (1.3 Å from the plane). Sites here are named by their atoms in the clean cell. So a guest or vacancy in such an atom's place is really on the other sublattice, and its binding includes that antisite's removal, while the other element in its place restores the crystal's order.", "r²SCAN": -1.39, "PBEsol": -1.32, "RPBE": -1.44}, {"member": "coincidence interface of tetragonal MoSi2(110) with Si-terminated 3C-SiC(111)", "r²SCAN": -1.01, "PBEsol": -0.81, "RPBE": -0.86}, {"member": "coincidence interface of tetragonal MoSi2(110) with Ta-terminated WC-type TaN(0001)", "r²SCAN": -1.39, "PBEsol": -1.27, "RPBE": -1.22}, {"member": "coincidence interface of tetragonal MoSi2(110) with Ti-terminated TiN(111)", "r²SCAN": -1.29, "PBEsol": -1.18, "RPBE": -1.15}, {"member": "coincidence interface of tetragonal MoSi2(110) with β-Si3N4(0001)", "r²SCAN": -0.61, "PBEsol": -0.49, "RPBE": -0.57}], "agreement": {"margin": 0.05, "all methods": {"on_each_member's_sign": {"agree": 6, "disagree": 0}, "on_each_pair's_order": {"agree": 12, "disagree": 1, "too_close_to_tell": 2}}, "PBEsol against r²SCAN": {"on_each_member's_sign": {"agree": 6, "disagree": 0}, "on_each_pair's_order": {"agree": 14, "disagree": 0, "too_close_to_tell": 1}, "mean_difference": 0.147, "mean_absolute_difference_as_percent_of_the_mean_size": 12.8, "mean_absolute_difference_in_changes_between_members_as_percent_of_their_mean_size": 23.8}, "RPBE against r²SCAN": {"on_each_member's_sign": {"agree": 6, "disagree": 0}, "on_each_pair's_order": {"agree": 12, "disagree": 1, "too_close_to_tell": 2}, "mean_difference": 0.07, "mean_absolute_difference_as_percent_of_the_mean_size": 8.4, "mean_absolute_difference_in_changes_between_members_as_percent_of_their_mean_size": 34.0}}}, {"quantity": "migration barrier in the easiest direction less the perfect crystal's, in eV", "methods_and_checks": ["r²SCAN forms and saddles in the DFT code, from a learned potential's search, with the other methods as single points on those structures, scaled to their own lattices. They're at 0 K, with one defect in a small periodic cell. Each migration barrier counts from the lowest state in its own cell, so an interface that binds the mover can have a higher one than the crystal and still carry more. A migration barrier leaves out the cost of forming the defect. Antisites weren't sought beside a guest, while one of the host's own defects stands for any small group that was found with that atom less or more. Guests weren't tried inside the liner or cap. This sort missed its lab check, of activation energies along wires' interfaces. Differences between liners or caps were off by 0.39 eV, or 128% of their measured size. Real liners and caps are often amorphous, and ours are crystals."], "members": [{"member": "coincidence interface of tetragonal MoSi2(110) with N-terminated TiN(111)", "r²SCAN": 0.85, "PBEsol": 0.79, "RPBE": 0.85}, {"member": "coincidence interface of tetragonal MoSi2(110) with O-terminated α-quartz SiO2(0001)", "note": "The clean interface already has Mo on a site of the crystal's Si (1.3 Å from the plane). Sites here are named by their atoms in the clean cell. So a guest or vacancy in such an atom's place is really on the other sublattice, and its binding includes that antisite's removal, while the other element in its place restores the crystal's order.", "r²SCAN": 1.99, "PBEsol": 1.84, "RPBE": 1.94}, {"member": "coincidence interface of tetragonal MoSi2(110) with Si-terminated 3C-SiC(111)", "r²SCAN": 0.89, "PBEsol": 0.6, "RPBE": 0.71}, {"member": "coincidence interface of tetragonal MoSi2(110) with Ta-terminated WC-type TaN(0001)", "r²SCAN": 0.99, "PBEsol": 0.91, "RPBE": 0.9}, {"member": "coincidence interface of tetragonal MoSi2(110) with Ti-terminated TiN(111)", "r²SCAN": 1.23, "PBEsol": 1.07, "RPBE": 1.09}, {"member": "coincidence interface of tetragonal MoSi2(110) with β-Si3N4(0001)", "r²SCAN": 1.16, "PBEsol": 0.96, "RPBE": 1.12}], "agreement": {"margin": 0.05, "all methods": {"on_each_member's_sign": {"agree": 6, "disagree": 0}, "on_each_pair's_order": {"agree": 11, "disagree": 0, "too_close_to_tell": 4}}, "PBEsol against r²SCAN": {"on_each_member's_sign": {"agree": 6, "disagree": 0}, "on_each_pair's_order": {"agree": 13, "disagree": 0, "too_close_to_tell": 2}, "mean_difference": -0.157, "mean_absolute_difference_as_percent_of_the_mean_size": 13.2, "mean_absolute_difference_in_changes_between_members_as_percent_of_their_mean_size": 22.1}, "RPBE against r²SCAN": {"on_each_member's_sign": {"agree": 6, "disagree": 0}, "on_each_pair's_order": {"agree": 12, "disagree": 0, "too_close_to_tell": 3}, "mean_difference": -0.0833, "mean_absolute_difference_as_percent_of_the_mean_size": 7.0, "mean_absolute_difference_in_changes_between_members_as_percent_of_their_mean_size": 18.0}}}, {"quantity": "activation energy of that mover's dilute flux in the easiest direction less the perfect crystal's, in eV (with the segregation energy counted)", "methods_and_checks": ["r²SCAN forms and saddles in the DFT code, from a learned potential's search, with the other methods as single points on those structures, scaled to their own lattices. They're at 0 K, with one defect in a small periodic cell. Each migration barrier counts from the lowest state in its own cell, so an interface that binds the mover can have a higher one than the crystal and still carry more. A migration barrier leaves out the cost of forming the defect. Antisites weren't sought beside a guest, while one of the host's own defects stands for any small group that was found with that atom less or more. Guests weren't tried inside the liner or cap. This sort missed its lab check, of activation energies along wires' interfaces. Differences between liners or caps were off by 0.39 eV, or 128% of their measured size. Real liners and caps are often amorphous, and ours are crystals. The perfect crystal's energy, from which a segregation energy counts, is corrected to a cell of 432 sites, by a method's own change there, or else by that of r²SCAN (or RPBE, for RPBE+D4). In MoSi2 and WSi2 a defect's energy can converge slowly with the cell's size. So a weak binding's sign may differ at a lower coverage. "], "members": [{"member": "coincidence interface of tetragonal MoSi2(110) with N-terminated TiN(111)", "r²SCAN": -0.35, "PBEsol": -0.16, "RPBE": -0.38}, {"member": "coincidence interface of tetragonal MoSi2(110) with O-terminated α-quartz SiO2(0001)", "note": "The clean interface already has Mo on a site of the crystal's Si (1.3 Å from the plane). Sites here are named by their atoms in the clean cell. So a guest or vacancy in such an atom's place is really on the other sublattice, and its binding includes that antisite's removal, while the other element in its place restores the crystal's order.", "r²SCAN": 0.59, "PBEsol": 0.52, "RPBE": 0.5}, {"member": "coincidence interface of tetragonal MoSi2(110) with Si-terminated 3C-SiC(111)", "r²SCAN": -0.12, "PBEsol": -0.21, "RPBE": -0.15}, {"member": "coincidence interface of tetragonal MoSi2(110) with Ta-terminated WC-type TaN(0001)", "r²SCAN": -0.39, "PBEsol": -0.36, "RPBE": -0.32}, {"member": "coincidence interface of tetragonal MoSi2(110) with Ti-terminated TiN(111)", "r²SCAN": -0.06, "PBEsol": -0.11, "RPBE": -0.06}, {"member": "coincidence interface of tetragonal MoSi2(110) with β-Si3N4(0001)", "r²SCAN": 0.55, "PBEsol": 0.46, "RPBE": 0.55}], "agreement": {"margin": 0.05, "all methods": {"on_each_member's_sign": {"agree": 6, "disagree": 0}, "on_each_pair's_order": {"agree": 11, "disagree": 1, "too_close_to_tell": 3}}, "PBEsol against r²SCAN": {"on_each_member's_sign": {"agree": 6, "disagree": 0}, "on_each_pair's_order": {"agree": 11, "disagree": 0, "too_close_to_tell": 4}, "mean_difference": -0.0133, "mean_absolute_difference_as_percent_of_the_mean_size": 25.2, "mean_absolute_difference_in_changes_between_members_as_percent_of_their_mean_size": 23.2}, "RPBE against r²SCAN": {"on_each_member's_sign": {"agree": 6, "disagree": 0}, "on_each_pair's_order": {"agree": 13, "disagree": 0, "too_close_to_tell": 2}, "mean_difference": -0.0133, "mean_absolute_difference_as_percent_of_the_mean_size": 10.7, "mean_absolute_difference_in_changes_between_members_as_percent_of_their_mean_size": 12.0}}}]}